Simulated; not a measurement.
{"series": "Adsorption of NHx on β-Si₃N₄(0001) with 6.0 Si–H and 6.0 NH per nm²", "what_changes": "the number of H", "about": "These values are gathered from the members' own records, and the series may have further members that aren't given here. A pair of members is compared in the methods that have both. The methods disagree on it if two put it in opposite orders, each by more than any stated margin, and it's otherwise too close to tell if one is within that margin. Signs are counted likewise. A percentage is null where the mean size is within the margin. Agreement between methods doesn't show that they're right.", "quantities": [{"quantity": "adsorption energy, in eV", "methods_and_checks": ["Plane-wave PAW DFT, with one adsorbate in a periodic slab's cell. A learned potential proposed the poses, r²SCAN+rVV10 relaxed the best, and the other functionals took its lowest structure, which they relaxed again on metals and left as it was elsewhere, so another form may be lower in them. Each value is for the lowest structure found in which the adsorbate stays whole, counted from the clean slab and the free adsorbate, and is negative for binding. A member that reacted in every start, or in effect in its lowest structure, is missing. Reactions weren't searched for and no barrier was calculated, so a member with no remark on a lower product may be only metastable too. Members can also differ in their cell, as each one's coverage shows, and unlike surfaces in their slab's thickness and in how fully they're ended."], "members": [{"member": "N", "note": "0.7 per nm²; N bonded to the surface's Si at 1.71 Å, with 1 Si–N bond of the slab opened; the search also met a lower product of a reaction, at -3.95 eV in r²SCAN+rVV10; its class is unchecked against measurements", "r²SCAN+rVV10": -1.78, "rev-vdW-DF2": -2.2, "RPBE-D3": -1.98, "HSE06-D3": -1.89, "ωB97M-V": -1.7}, {"member": "NH2", "note": "0.7 per nm²; hydrogen-bonded; the search also met a lower product of a reaction, at -0.94 eV in r²SCAN+rVV10; its class is unchecked against measurements", "r²SCAN+rVV10": -0.31, "rev-vdW-DF2": -0.34, "RPBE-D3": -0.33, "HSE06-D3": -0.31, "ωB97M-V": -0.31}, {"member": "NH3", "note": "0.7 per nm²; no bond to the surface; its class is unchecked against measurements", "r²SCAN+rVV10": -0.35, "rev-vdW-DF2": -0.33, "RPBE-D3": -0.36, "HSE06-D3": -0.36, "ωB97M-V": -0.36}], "agreement": {"margin": 0.05, "all methods": {"on_each_member's_sign": {"agree": 3, "disagree": 0}, "on_each_pair's_order": {"agree": 2, "disagree": 0, "too_close_to_tell": 1}}, "rev-vdW-DF2 against r²SCAN+rVV10": {"on_each_member's_sign": {"agree": 3, "disagree": 0}, "on_each_pair's_order": {"agree": 2, "disagree": 0, "too_close_to_tell": 1}, "mean_difference": -0.143, "mean_absolute_difference_as_percent_of_the_mean_size": 19.3, "mean_absolute_difference_in_changes_between_members_as_percent_of_their_mean_size": 29.9}, "RPBE-D3 against r²SCAN+rVV10": {"on_each_member's_sign": {"agree": 3, "disagree": 0}, "on_each_pair's_order": {"agree": 2, "disagree": 0, "too_close_to_tell": 1}, "mean_difference": -0.0767, "mean_absolute_difference_as_percent_of_the_mean_size": 9.4, "mean_absolute_difference_in_changes_between_members_as_percent_of_their_mean_size": 12.9}, "HSE06-D3 against r²SCAN+rVV10": {"on_each_member's_sign": {"agree": 3, "disagree": 0}, "on_each_pair's_order": {"agree": 2, "disagree": 0, "too_close_to_tell": 1}, "mean_difference": -0.04, "mean_absolute_difference_as_percent_of_the_mean_size": 4.9, "mean_absolute_difference_in_changes_between_members_as_percent_of_their_mean_size": 7.5}, "ωB97M-V against r²SCAN+rVV10": {"on_each_member's_sign": {"agree": 3, "disagree": 0}, "on_each_pair's_order": {"agree": 2, "disagree": 0, "too_close_to_tell": 1}, "mean_difference": 0.0233, "mean_absolute_difference_as_percent_of_the_mean_size": 3.7, "mean_absolute_difference_in_changes_between_members_as_percent_of_their_mean_size": 6.1}}}]}